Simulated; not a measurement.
{"formula": "Ca3CuGa3Sn2", "space_group": "P-62m", "property": "plasma frequency and Fermi velocity", "method": {"name": "r²SCAN", "program": "The DFT code and BoltzTraP2 26.3.1", "known_error": "In our tests on 28 metals, its plasma frequencies missed the measured ones by 13% in the median and were mostly too high, most of all in the magnets Fe and FeSn, at 1.7 and 2.6 times the measured."}, "notes": ["BoltzTraP2 interpolated the bands from 96 irreducible k-points. The sums over the Fermi surface are at 300 K, without spin–orbit coupling. The plasma frequency is Drude's, unscreened. All electrons are taken to have one mean free path λ, which isn't calculated. Correlations that make electrons heavier are left out."], "values": {"plasma_frequency_eV": 3.39, "rms_fermi_velocity_1e5_m_per_s": 6.55, "resistivity_times_mean_free_path_1e-16_ohm_m2": 29.9, "lowest_plasma_frequency_eV": 3.22, "highest_plasma_frequency_eV": 3.7, "resistivity_times_mean_free_path_along_best_axis_1e-16_ohm_m2": 22.9, "resistivity_times_mean_free_path_along_worst_axis_1e-16_ohm_m2": 35.3}, "structure": {"cell": {"a": 7.276, "c": 4.44}, "sites": [["Ca", "3f", 0.4007, 0, 0], ["Cu", "1a", 0, 0, 0], ["Ga", "3g", 0.7766, 0, 0.5], ["Sn", "2d", "1/3", "2/3", 0.5]], "relaxed_in": "r²SCAN", "starting_structure": "a guess, made by putting other elements into a known structure and scaling its cell"}, "ground_state": {"method": "r²SCAN", "program": "dft", "energy_above_hull_meV_per_atom": 94, "magnetic_order": "none"}, "notes_on_the_results": {"notes": ["The plasma frequency is 3.22 eV in the ab plane and 3.70 along c, with a root mean square of 3.39. On their own k-mesh, these sums have 0.23 states per eV and atom at the Fermi level.", "The resistivity times λ is 35.3 × 10⁻¹⁶ Ω m² in the ab plane and 22.9 along c, with a harmonic mean of 29.9."]}, "run_times": {"this_property": ["r²SCAN single point with band energies, 2 runs (9 atoms, 324 k-points): 25 s (bands at 48 k-points) and 33 s (bands at 96 k-points) on 4 vCPUs (AMD EPYC).", "r²SCAN single point with band energies (9 atoms, 324 k-points, bands at 320 k-points): 18 s on 16 vCPUs (AMD EPYC).", "BoltzTraP2, band interpolation and Boltzmann transport, 2 runs (9 atoms, 5 bands): 6 s (48 irreducible k-points) and 6 s (96 irreducible k-points) on 4 vCPUs (Intel Xeon).", "Together these used 9.5 vCPU-minutes."]}}